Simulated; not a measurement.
{"series": "Local modes of an atom on a site of Se in bulk 2H-WSe₂", "what_changes": "the atom, with its charge", "about": "These values are gathered from the members' own records, and the series may have further members that aren't given here. A pair of members is compared in the methods that have both. The methods disagree on it if two put it in opposite orders, each by more than any stated margin, and it's otherwise too close to tell if one is within that margin. Signs are counted likewise. A percentage is null where the mean size is within the margin. Agreement between methods doesn't show that they're right.", "quantities": [{"quantity": "the harmonic wavenumber of the highest local vibrational mode of the defect's light atoms and their neighbours, in cm⁻¹", "methods_and_checks": ["Plane-wave PAW DFT in VASP, by finite displacements, in cells of 64 to 224 sites. Each method relaxes the defect itself, on one fixed lattice. A mode counts as local only outside the host's phonon bands, so a defect with none may still vibrate faster than one whose mode lies in a gap between them. Another method's value is for the mode that is highest in r²SCAN, though it may not be that method's own highest. It's r²SCAN's value times their ratio, which may be from a smaller cell or fewer k-points. A small v is a vacancy. For modes of heavier atoms, r²SCAN passed a check against 45 measured lines in semiconductors, with none in an oxide. It found no mode for one. Its harmonic values of the rest were 2.0% off on average and 9% at worst, and its changes between defects in one host were 8% off, with the right sign in 269 of the 270 that were over 3%. HSE06 was about 2% off, and PBEsol and RPBE 3 to 4% too low."], "members": [{"member": "N_Se(-1)", "note": "In r²SCAN it lies 84% above the host's phonon bands. The light atom with the largest share is N (97%), which is nearest to W at 2.02 Å and W at 2.02 Å.", "r²SCAN": 575.0, "HSE06": 577.0, "PBEsol": 571.0, "RPBE": 560.0}, {"member": "N_Se(0)", "note": "In r²SCAN it lies 88% above the host's phonon bands. The light atom with the largest share is N (94%), which is nearest to W at 2.00 Å and W at 2.00 Å.", "r²SCAN": 590.0, "HSE06": 600.0, "PBEsol": 576.0, "RPBE": 570.0}, {"member": "O_Se(0)", "note": "In r²SCAN it lies 68% above the host's phonon bands. The light atom with the largest share is O (94%), which is nearest to W at 2.07 Å and W at 2.07 Å.", "r²SCAN": 526.0, "HSE06": 533.0, "PBEsol": 512.0, "RPBE": 504.0}, {"member": "P_Se(-1)", "note": "In r²SCAN it lies 23% above the host's phonon bands. The light atom with the largest share is P (88%), which is nearest to W at 2.43 Å and W at 2.43 Å.", "r²SCAN": 386.0, "HSE06": 393.0, "PBEsol": 373.0, "RPBE": 375.0}, {"member": "P_Se(0)", "note": "In r²SCAN it lies 16% above the host's phonon bands. The light atom with the largest share is P (86%), which is nearest to W at 2.40 Å and W at 2.40 Å.", "r²SCAN": 362.0, "HSE06": 365.0, "PBEsol": 354.0, "RPBE": 353.0}, {"member": "Cl_Se(+1)", "note": "In r²SCAN it lies 1% above the host's phonon bands, but so near them that the longest longitudinal optical waves, which the cell lacks, may reach it. The light atom with the largest share is Cl (20%), which is nearest to W at 2.47 Å and W at 2.47 Å.", "r²SCAN": 317.0, "HSE06": 327.0, "PBEsol": 313.0, "RPBE": 308.0}], "agreement": {"margin": 10.0, "all methods": {"on_each_member's_sign": {"agree": 6, "disagree": 0}, "on_each_pair's_order": {"agree": 14, "disagree": 0, "too_close_to_tell": 1}}, "HSE06 against r²SCAN": {"on_each_member's_sign": {"agree": 6, "disagree": 0}, "on_each_pair's_order": {"agree": 15, "disagree": 0}, "mean_difference": 6.5, "mean_absolute_difference_as_percent_of_the_mean_size": 1.4, "mean_absolute_difference_in_changes_between_members_as_percent_of_their_mean_size": 2.8}, "PBEsol against r²SCAN": {"on_each_member's_sign": {"agree": 6, "disagree": 0}, "on_each_pair's_order": {"agree": 14, "disagree": 0, "too_close_to_tell": 1}, "mean_difference": -9.5, "mean_absolute_difference_as_percent_of_the_mean_size": 2.1, "mean_absolute_difference_in_changes_between_members_as_percent_of_their_mean_size": 4.0}, "RPBE against r²SCAN": {"on_each_member's_sign": {"agree": 6, "disagree": 0}, "on_each_pair's_order": {"agree": 14, "disagree": 0, "too_close_to_tell": 1}, "mean_difference": -14.3, "mean_absolute_difference_as_percent_of_the_mean_size": 3.1, "mean_absolute_difference_in_changes_between_members_as_percent_of_their_mean_size": 4.8}}}]}